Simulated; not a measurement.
{"series": "Au clusters on Ru(0001)", "what_changes": "the number of atoms", "about": "These values are gathered from the members' own records, and the series may have further members that aren't given here. A pair of members is compared in the methods that have both. The methods disagree on it if two put it in opposite orders, each by more than any stated margin, and it's otherwise too close to tell if one is within that margin. Signs are counted likewise. A percentage is null where the mean size is within the margin. Agreement between methods doesn't show that they're right.", "quantities": [{"quantity": "heaped less flat, for the whole cluster (positive if flat is lower), in eV", "methods_and_checks": ["Slab DFT in our DFT code, on the lowest flat and heaped clusters that a search with learned potentials and DFT found. Each semilocal method relaxed those, and any hybrid's or VASP's values are single points. A positive binding is a gain. One that breaks or much stretches a bond of the slab counts as reacted, and is used only where no other was found, or where most clusters react. A cluster is heaped if an atom sits on top of others, or stands over 1.2 Å above one and clearly further from the slab, so an upright one counts. Any other is called flat, and can be tilted, puckered or even three-dimensional. Either may be a saddle. This method missed our own marks against measurements. In r²SCAN+rVV10, dimers' binding on metals had a median error of 47% (0.09 eV; always guessing the measured median gives 34%), too strong in 6 of 14, with the right sign in 10 of 11 changes over 0.1 eV. Lone atoms' binding, nearly all on metals, had a median error of 26% (0.53 eV; always guessing the measured median gives 15%), too strong in 21 of 26, with the right sign in 48 of 62 changes over 0.1 eV. Whether the flat cluster of six is the lower gave the observed wetting in 50 of 59 pairs, and wrongly said 'wets' in 9 and 'does not wet' in 0, while guessing that metals alone are wetted gets 50. No nitride, silica or passivated face was among these. The search can miss a form's lowest cluster, and the slab, its mesh or a sheet's cell can be too small. A search of twice the effort from another seed, on 25 random pairs whose surface mostly stays intact, ended over 0.1 eV lower for 8 of 129 structures and as much higher for 1 (by at most 1.2 eV, or 11% of that one's binding against free atoms). It found 6 forms that the first hadn't, and missed 3. With a denser mesh (and a metal one layer thicker) or a wider sheet, the binding per atom of 12 clusters of four against free atoms moved by at most 0.09 eV (2%). Heaped less flat moved by at most 0.11 eV (10% of its mean size), but for one case whose new search missed the lowest heap, by 2.0 eV."], "members": [{"member": "2 atoms", "note": "Its own record lists doubts.", "r²SCAN+rVV10": 1.98, "RPBE": 1.32, "PBEsol": 1.89}, {"member": "3 atoms", "note": "Its own record lists doubts.", "r²SCAN+rVV10": 1.21, "RPBE": 0.79, "PBEsol": 1.13}, {"member": "4 atoms", "note": "Its own record lists doubts.", "r²SCAN+rVV10": 0.75, "RPBE": 0.49, "PBEsol": 0.67}, {"member": "5 atoms", "note": "Its own record lists doubts.", "r²SCAN+rVV10": 0.5, "RPBE": 0.31, "PBEsol": 0.5}, {"member": "6 atoms", "note": "Its own record lists doubts.", "r²SCAN+rVV10": 0.48, "RPBE": 0.37, "PBEsol": 0.49}], "agreement": {"margin": 0.05, "all methods": {"on_each_member's_sign": {"agree": 5, "disagree": 0}, "on_each_pair's_order": {"agree": 9, "disagree": 0, "too_close_to_tell": 1}}, "RPBE against r²SCAN+rVV10": {"on_each_member's_sign": {"agree": 5, "disagree": 0}, "on_each_pair's_order": {"agree": 9, "disagree": 0, "too_close_to_tell": 1}, "mean_difference": -0.328, "mean_absolute_difference_as_percent_of_the_mean_size": 33.3, "mean_absolute_difference_in_changes_between_members_as_percent_of_their_mean_size": 35.8}, "PBEsol against r²SCAN+rVV10": {"on_each_member's_sign": {"agree": 5, "disagree": 0}, "on_each_pair's_order": {"agree": 9, "disagree": 0, "too_close_to_tell": 1}, "mean_difference": -0.048, "mean_absolute_difference_as_percent_of_the_mean_size": 5.3, "mean_absolute_difference_in_changes_between_members_as_percent_of_their_mean_size": 7.5}}}, {"quantity": "binding of the last atom, against a lone adatom, in eV", "methods_and_checks": ["Slab DFT in our DFT code, on the lowest flat and heaped clusters that a search with learned potentials and DFT found. Each semilocal method relaxed those, and any hybrid's or VASP's values are single points. A positive binding is a gain. One that breaks or much stretches a bond of the slab counts as reacted, and is used only where no other was found, or where most clusters react. A cluster is heaped if an atom sits on top of others, or stands over 1.2 Å above one and clearly further from the slab, so an upright one counts. Any other is called flat, and can be tilted, puckered or even three-dimensional. Either may be a saddle. This method missed our own marks against measurements. In r²SCAN+rVV10, dimers' binding on metals had a median error of 47% (0.09 eV; always guessing the measured median gives 34%), too strong in 6 of 14, with the right sign in 10 of 11 changes over 0.1 eV. Lone atoms' binding, nearly all on metals, had a median error of 26% (0.53 eV; always guessing the measured median gives 15%), too strong in 21 of 26, with the right sign in 48 of 62 changes over 0.1 eV. Whether the flat cluster of six is the lower gave the observed wetting in 50 of 59 pairs, and wrongly said 'wets' in 9 and 'does not wet' in 0, while guessing that metals alone are wetted gets 50. No nitride, silica or passivated face was among these. The search can miss a form's lowest cluster, and the slab, its mesh or a sheet's cell can be too small. A search of twice the effort from another seed, on 25 random pairs whose surface mostly stays intact, ended over 0.1 eV lower for 8 of 129 structures and as much higher for 1 (by at most 1.2 eV, or 11% of that one's binding against free atoms). It found 6 forms that the first hadn't, and missed 3. With a denser mesh (and a metal one layer thicker) or a wider sheet, the binding per atom of 12 clusters of four against free atoms moved by at most 0.09 eV (2%). Heaped less flat moved by at most 0.11 eV (10% of its mean size), but for one case whose new search missed the lowest heap, by 2.0 eV."], "members": [{"member": "2 atoms", "note": "Its own record lists doubts.", "r²SCAN+rVV10": 0.11, "RPBE": -0.01, "PBEsol": 0.13}, {"member": "3 atoms", "note": "Its own record lists doubts.", "r²SCAN+rVV10": 0.23, "RPBE": 0.07, "PBEsol": 0.24}, {"member": "4 atoms", "note": "Its own record lists doubts.", "r²SCAN+rVV10": 0.14, "RPBE": -0.05, "PBEsol": 0.17}, {"member": "5 atoms", "note": "Its own record lists doubts.", "r²SCAN+rVV10": 0.28, "RPBE": -0.02, "PBEsol": 0.33}, {"member": "6 atoms", "note": "Its own record lists doubts.", "r²SCAN+rVV10": 0.29, "RPBE": 0.04, "PBEsol": 0.3}], "agreement": {"margin": 0.05, "all methods": {"on_each_member's_sign": {"agree": 1, "disagree": 0, "too_close_to_tell": 4}, "on_each_pair's_order": {"agree": 3, "disagree": 1, "too_close_to_tell": 6}}, "RPBE against r²SCAN+rVV10": {"on_each_member's_sign": {"agree": 1, "disagree": 0, "too_close_to_tell": 4}, "on_each_pair's_order": {"agree": 3, "disagree": 0, "too_close_to_tell": 7}, "mean_difference": -0.204, "mean_absolute_difference_as_percent_of_the_mean_size": 97.1, "mean_absolute_difference_in_changes_between_members_as_percent_of_their_mean_size": 90.0}, "PBEsol against r²SCAN+rVV10": {"on_each_member's_sign": {"agree": 5, "disagree": 0}, "on_each_pair's_order": {"agree": 7, "disagree": 0, "too_close_to_tell": 3}, "mean_difference": 0.024, "mean_absolute_difference_as_percent_of_the_mean_size": 11.4, "mean_absolute_difference_in_changes_between_members_as_percent_of_their_mean_size": 20.0}}}, {"quantity": "energy per atom over the bulk metal, in eV", "methods_and_checks": ["Slab DFT in our DFT code, on the lowest flat and heaped clusters that a search with learned potentials and DFT found. Each semilocal method relaxed those, and any hybrid's or VASP's values are single points. A positive binding is a gain. One that breaks or much stretches a bond of the slab counts as reacted, and is used only where no other was found, or where most clusters react. A cluster is heaped if an atom sits on top of others, or stands over 1.2 Å above one and clearly further from the slab, so an upright one counts. Any other is called flat, and can be tilted, puckered or even three-dimensional. Either may be a saddle. This method missed our own marks against measurements. In r²SCAN+rVV10, dimers' binding on metals had a median error of 47% (0.09 eV; always guessing the measured median gives 34%), too strong in 6 of 14, with the right sign in 10 of 11 changes over 0.1 eV. Lone atoms' binding, nearly all on metals, had a median error of 26% (0.53 eV; always guessing the measured median gives 15%), too strong in 21 of 26, with the right sign in 48 of 62 changes over 0.1 eV. Whether the flat cluster of six is the lower gave the observed wetting in 50 of 59 pairs, and wrongly said 'wets' in 9 and 'does not wet' in 0, while guessing that metals alone are wetted gets 50. No nitride, silica or passivated face was among these. The search can miss a form's lowest cluster, and the slab, its mesh or a sheet's cell can be too small. A search of twice the effort from another seed, on 25 random pairs whose surface mostly stays intact, ended over 0.1 eV lower for 8 of 129 structures and as much higher for 1 (by at most 1.2 eV, or 11% of that one's binding against free atoms). It found 6 forms that the first hadn't, and missed 3. With a denser mesh (and a metal one layer thicker) or a wider sheet, the binding per atom of 12 clusters of four against free atoms moved by at most 0.09 eV (2%). Heaped less flat moved by at most 0.11 eV (10% of its mean size), but for one case whose new search missed the lowest heap, by 2.0 eV."], "members": [{"member": "2 atoms", "note": "Its own record lists doubts.", "r²SCAN+rVV10": 0.01, "RPBE": -0.29, "PBEsol": -0.01}, {"member": "3 atoms", "note": "Its own record lists doubts.", "r²SCAN+rVV10": -0.05, "RPBE": -0.31, "PBEsol": -0.07}, {"member": "4 atoms", "note": "Its own record lists doubts.", "r²SCAN+rVV10": -0.06, "RPBE": -0.29, "PBEsol": -0.08}, {"member": "5 atoms", "note": "Its own record lists doubts.", "r²SCAN+rVV10": -0.09, "RPBE": -0.29, "PBEsol": -0.12}, {"member": "6 atoms", "note": "Its own record lists doubts.", "r²SCAN+rVV10": -0.11, "RPBE": -0.3, "PBEsol": -0.14}], "agreement": {"margin": 0.04, "all methods": {"on_each_member's_sign": {"agree": 4, "disagree": 0, "too_close_to_tell": 1}, "on_each_pair's_order": {"agree": 0, "disagree": 0, "too_close_to_tell": 10}}, "RPBE against r²SCAN+rVV10": {"on_each_member's_sign": {"agree": 4, "disagree": 0, "too_close_to_tell": 1}, "on_each_pair's_order": {"agree": 0, "disagree": 0, "too_close_to_tell": 10}, "mean_difference": -0.236, "mean_absolute_difference_as_percent_of_the_mean_size": 368.7, "mean_absolute_difference_in_changes_between_members_as_percent_of_their_mean_size": 100.0}, "PBEsol against r²SCAN+rVV10": {"on_each_member's_sign": {"agree": 4, "disagree": 0, "too_close_to_tell": 1}, "on_each_pair's_order": {"agree": 6, "disagree": 0, "too_close_to_tell": 4}, "mean_difference": -0.024, "mean_absolute_difference_as_percent_of_the_mean_size": 37.5, "mean_absolute_difference_in_changes_between_members_as_percent_of_their_mean_size": 10.7}}}]}